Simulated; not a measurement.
{"series": "Single impacts of O at 5 eV on a rearranged form of amorphous Si₃N₄ with NH₂ and NH, along the normal", "what_changes": "the aim", "about": "These values are gathered from the members' own records, and the series may have further members that aren't given here. A pair of members is compared in the methods that have both. The methods disagree on it if two put it in opposite orders, each by more than any stated margin, and it's otherwise too close to tell if one is within that margin. Signs are counted likewise. A percentage is null where the mean size is within the margin. Agreement between methods doesn't show that they're right.", "quantities": [{"quantity": "the share of its energy that the projectile takes away, in %", "methods_and_checks": ["Each value is from one trajectory of a neutral atom into a slab at rest, by Born–Oppenheimer dynamics in VASP in the functional that is named. It hasn't been checked against measurements. The periodic cells are small, which can change what leaves and the damage. Such cells were tested against much larger ones with Ar, on a learned potential. Where either cell lost an atom off its top, both lost as many in about 70%. The counts of broken bonds differed by 28% of their mean. Bonds are judged by distance."], "members": [{"member": "a point 0.1 Å from the highest Si atom", "note": "In r²SCAN: The O stays, and once relaxed lies 0.4 Å beneath the host's top, bonded to 1 Si and 1 H (0.97 to 1.65 Å). Nothing leaves within 238 fs. Once relaxed, atoms of the slab that have moved by over 1 Å: 2 N and 5 H (the deepest began 2.6 Å beneath the host's top). The furthest move is 1.89 Å. Bonds between its remaining atoms that are broken: 1 Si–N and 1 N–H. New ones: none. Its own record lists a doubt.", "r²SCAN": 0.0}, {"member": "point 1 of an evenly scattered sequence", "note": "In r²SCAN: The O stays, and once relaxed lies 4.0 Å beneath the host's top, bonded to 1 Si and 1 N (1.45 to 1.64 Å). Nothing leaves within 274 fs. Once relaxed, atoms of the slab that have moved by over 1 Å: none. The furthest move is 0.61 Å. Bonds between its remaining atoms that are broken: 1 Si–N. New ones: none. Its own record lists a doubt.", "r²SCAN": 0.0}]}, {"quantity": "the projectile's greatest depth beneath the host's highest atom, in Å", "methods_and_checks": ["Each value is from one trajectory of a neutral atom into a slab at rest, by Born–Oppenheimer dynamics in VASP in the functional that is named. It hasn't been checked against measurements."], "members": [{"member": "a point 0.1 Å from the highest Si atom", "note": "Its own record lists a doubt.", "r²SCAN": 0.33}, {"member": "point 1 of an evenly scattered sequence", "note": "Its own record lists a doubt.", "r²SCAN": 4.41}]}, {"quantity": "the greatest kinetic energy of any of the slab's atoms, in eV", "methods_and_checks": ["Each value is from one trajectory of a neutral atom into a slab at rest, by Born–Oppenheimer dynamics in VASP in the functional that is named. It hasn't been checked against measurements."], "members": [{"member": "a point 0.1 Å from the highest Si atom", "note": "Its own record lists a doubt.", "r²SCAN": 2.12}, {"member": "point 1 of an evenly scattered sequence", "note": "Its own record lists a doubt.", "r²SCAN": 1.49}]}, {"quantity": "the potential energy at the step with the greatest force on the projectile, in eV", "methods_and_checks": ["Single points in VASP on structures from one r²SCAN trajectory for each member, counted from the slab at rest and the projectile far away. All the methods share those structures, and what an impact leaves is partly chance, so their agreement doesn't make a jump between members a trend. No such energy has been checked against a measurement."], "members": [{"member": "a point 0.1 Å from the highest Si atom", "note": "Its own record lists a doubt.", "r²SCAN": 2.07, "r²SCAN+rVV10": 1.98, "PBEsol": 1.63, "RPBE": 1.95}, {"member": "point 1 of an evenly scattered sequence", "note": "Its own record lists a doubt.", "r²SCAN": 0.88, "r²SCAN+rVV10": 0.76, "PBEsol": 0.02, "RPBE": 1.31}], "agreement": {"margin": 0.2, "all methods": {"on_each_member's_sign": {"agree": 1, "disagree": 0, "too_close_to_tell": 1}, "on_each_pair's_order": {"agree": 1, "disagree": 0}}, "r²SCAN+rVV10 against r²SCAN": {"on_each_member's_sign": {"agree": 2, "disagree": 0}, "on_each_pair's_order": {"agree": 1, "disagree": 0}, "mean_difference": -0.105, "mean_absolute_difference_as_percent_of_the_mean_size": 7.1, "mean_absolute_difference_in_changes_between_members_as_percent_of_their_mean_size": 2.5}, "PBEsol against r²SCAN": {"on_each_member's_sign": {"agree": 1, "disagree": 0, "too_close_to_tell": 1}, "on_each_pair's_order": {"agree": 1, "disagree": 0}, "mean_difference": -0.65, "mean_absolute_difference_as_percent_of_the_mean_size": 44.1, "mean_absolute_difference_in_changes_between_members_as_percent_of_their_mean_size": 35.3}, "RPBE against r²SCAN": {"on_each_member's_sign": {"agree": 2, "disagree": 0}, "on_each_pair's_order": {"agree": 1, "disagree": 0}, "mean_difference": 0.155, "mean_absolute_difference_as_percent_of_the_mean_size": 18.6, "mean_absolute_difference_in_changes_between_members_as_percent_of_their_mean_size": 46.2}}}, {"quantity": "the lasting energy of the relaxed slab and of all that left it, in eV", "methods_and_checks": ["Single points in VASP on structures from one r²SCAN trajectory for each member, counted from the slab at rest and the projectile far away. All the methods share those structures, and what an impact leaves is partly chance, so their agreement doesn't make a jump between members a trend. No such energy has been checked against a measurement. The periodic cells are small, which can change what leaves and the damage. Such cells were tested against much larger ones with Ar, on a learned potential. Where either cell lost an atom off its top, both lost as many in about 70%. The counts of broken bonds differed by 28% of their mean. Bonds are judged by distance."], "members": [{"member": "a point 0.1 Å from the highest Si atom", "note": "Its own record lists a doubt.", "r²SCAN": -2.31, "r²SCAN+rVV10": -2.4, "PBEsol": -2.35, "RPBE": -2.06}, {"member": "point 1 of an evenly scattered sequence", "note": "Its own record lists a doubt.", "r²SCAN": -1.46, "r²SCAN+rVV10": -1.56, "PBEsol": -2.21, "RPBE": -1.05}], "agreement": {"margin": 0.3, "all methods": {"on_each_member's_sign": {"agree": 2, "disagree": 0}, "on_each_pair's_order": {"agree": 0, "disagree": 0, "too_close_to_tell": 1}}, "r²SCAN+rVV10 against r²SCAN": {"on_each_member's_sign": {"agree": 2, "disagree": 0}, "on_each_pair's_order": {"agree": 1, "disagree": 0}, "mean_difference": -0.095, "mean_absolute_difference_as_percent_of_the_mean_size": 5.0, "mean_absolute_difference_in_changes_between_members_as_percent_of_their_mean_size": 1.2}, "PBEsol against r²SCAN": {"on_each_member's_sign": {"agree": 2, "disagree": 0}, "on_each_pair's_order": {"agree": 0, "disagree": 0, "too_close_to_tell": 1}, "mean_difference": -0.395, "mean_absolute_difference_as_percent_of_the_mean_size": 21.0, "mean_absolute_difference_in_changes_between_members_as_percent_of_their_mean_size": 83.5}, "RPBE against r²SCAN": {"on_each_member's_sign": {"agree": 2, "disagree": 0}, "on_each_pair's_order": {"agree": 1, "disagree": 0}, "mean_difference": 0.33, "mean_absolute_difference_as_percent_of_the_mean_size": 17.5, "mean_absolute_difference_in_changes_between_members_as_percent_of_their_mean_size": 18.8}}}]}